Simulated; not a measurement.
{"material": "amorphous Si₄₉Ta₄₅Al₆ oxide", "family": "silicate, aluminate and oxynitride glasses", "design": {"Al": 6, "Mg": 0, "Sr": 0, "La": 0, "Y": 0, "Sc": 0, "Ta": 45, "Ti": 0, "nitrogen": 0}, "nominal_atomic_percent": {"Si": 15.34, "Ta": 14.09, "Al": 1.88, "O": 68.7}, "method": "One small cell of this glass, which a learned potential quenched from the melt. r²SCAN in the DFT code relaxed the atoms without spin, in a cell whose volume the potential had set, and HSE06 was run on the result. A gap lies between a cell's highest filled and lowest empty levels at Γ, so tail and defect states count. The formation energy is from the elements' crystals and O₂ and N₂ molecules, with no correction. The quench is many orders of magnitude faster than any real melt's, and the glass has no hydrogen or pores, so a deposited film may be denser or lighter. This composition may crystallise or unmix when it is really melted.", "check_against_measurements": "None of these values has been checked against measurements.", "atoms_in_the_cell": {"Al": 2, "O": 57, "Si": 12, "Ta": 12}, "shows_crystalline_order": false, "formation_energy_ev_per_atom": -2.926, "r2scan_gap_ev": 3.559, "hse06_gap_ev": 4.691, "relaxation": {"converged": true, "steps": 9, "energy_change_ev": -0.259, "largest_force_left_ev_per_angstrom": 0.035}, "structure_from_the_learned_potential": {"cubic_cell_side_angstrom": 10.914, "positions_angstrom": {"Al": [[5.733, 6.734, 8.906], [10.473, 1.464, 9.635]], "O": [[7.783, 4.662, 5.887], [6.201, 9.57, 7.2], [10.119, 6.082, 10.82], [8.144, 0.203, 6.484], [9.729, 8.746, 0.275], [8.015, 1.055, 1.687], [0.806, 2.531, 4.669], [7.171, 2.509, 7.073], [9.484, 1.612, 8.223], [9.638, 0.409, 10.721], [1.832, 5.175, 8.69], [10.333, 3.117, 10.342], [4.157, 7.411, 2.29], [7.002, 0.755, 8.883], [6.075, 10.345, 0.335], [7.699, 4.146, 0.447], [4.904, 5.87, 4.26], [7.678, 2.328, 4.483], [3.969, 1.056, 0.566], [3.222, 4.801, 5.862], [3.27, 0.917, 4.464], [1.247, 0.916, 9.486], [3.546, 9.451, 0.837], [2.406, 2.944, 0.024], [8.545, 4.656, 8.545], [5.108, 8.296, 9.263], [5.845, 0.176, 5.112], [1.753, 1.863, 2.317], [1.031, 7.62, 1.137], [1.055, 6.864, 6.252], [5.736, 5.267, 1.836], [6.526, 6.232, 10.374], [2.88, 5.157, 0.712], [9.501, 7.042, 2.23], [8.314, 9.492, 2.286], [1.32, 10.181, 5.407], [3.237, 7.779, 6.889], [4.233, 0.051, 9.022], [5.115, 4.064, 10.496], [6.822, 6.443, 7.597], [9.467, 6.352, 6.924], [10.312, 0.515, 3.616], [6.781, 7.232, 3.135], [7.692, 9.311, 9.747], [7.632, 9.084, 4.954], [1.049, 4.487, 2.778], [3.928, 9.329, 4.758], [9.88, 7.574, 4.692], [5.466, 3.498, 5.293], [4.219, 5.772, 8.54], [3.461, 2.833, 8.747], [1.806, 10.055, 2.774], [3.69, 3.748, 3.34], [10.622, 4.967, 4.985], [2.02, 7.625, 3.842], [9.766, 3.269, 3.009], [4.95, 10.718, 2.713]], "Si": [[8.008, 1.27, 7.727], [4.671, 10.607, 1.12], [7.014, 3.245, 5.668], [0.106, 3.807, 3.94], [10.324, 7.404, 0.891], [4.504, 10.791, 4.268], [5.362, 6.491, 2.834], [8.088, 5.558, 7.225], [10.468, 6.436, 5.666], [6.949, 10.182, 5.916], [4.326, 4.436, 4.681], [6.246, 4.941, 0.349]], "Ta": [[2.298, 8.607, 5.392], [2.474, 8.399, 2.064], [3.3, 4.426, 9.886], [2.448, 3.624, 1.91], [5.958, 9.951, 9.063], [9.199, 4.533, 10.279], [8.359, 10.157, 0.405], [8.859, 1.629, 3.181], [8.406, 8.09, 3.488], [1.4, 0.759, 3.863], [2.709, 5.984, 7.228], [3.04, 1.313, 9.79]]}}, "structure_relaxed_by_dft": {"cubic_cell_side_angstrom": 10.914, "positions_angstrom": {"Al": [[5.821, 6.706, 8.861], [10.454, 1.489, 9.58]], "O": [[7.817, 4.611, 5.885], [6.169, 9.565, 7.261], [10.09, 6.096, 10.832], [8.129, 0.189, 6.459], [9.761, 8.778, 0.326], [8.086, 1.038, 1.709], [0.82, 2.556, 4.611], [7.13, 2.485, 7.103], [9.485, 1.653, 8.159], [9.587, 0.403, 10.622], [1.876, 5.218, 8.706], [10.3, 3.139, 10.331], [4.112, 7.415, 2.274], [7.049, 0.664, 8.866], [6.042, 10.411, 0.358], [7.697, 4.079, 0.476], [4.923, 5.868, 4.228], [7.639, 2.307, 4.496], [3.935, 1.129, 0.613], [3.23, 4.819, 5.861], [3.242, 0.915, 4.468], [1.229, 0.941, 9.468], [3.527, 9.508, 0.864], [2.357, 2.957, 10.908], [8.552, 4.638, 8.55], [5.187, 8.244, 9.296], [5.808, 0.172, 5.165], [1.779, 1.856, 2.318], [1.036, 7.622, 1.133], [1.095, 6.873, 6.214], [5.71, 5.298, 1.787], [6.653, 6.128, 10.291], [2.919, 5.132, 0.702], [9.489, 7.053, 2.255], [8.348, 9.506, 2.349], [1.343, 10.178, 5.4], [3.225, 7.805, 6.969], [4.185, 10.911, 9.115], [5.108, 4.05, 10.5], [6.901, 6.446, 7.539], [9.544, 6.274, 6.905], [10.305, 0.53, 3.661], [6.747, 7.265, 3.058], [7.653, 9.259, 9.865], [7.534, 9.059, 4.965], [1.05, 4.468, 2.681], [3.907, 9.337, 4.773], [9.864, 7.617, 4.723], [5.454, 3.502, 5.318], [4.285, 5.737, 8.492], [3.474, 2.802, 8.756], [1.75, 10.095, 2.736], [3.684, 3.742, 3.353], [10.666, 5.021, 4.878], [1.986, 7.707, 3.827], [9.75, 3.267, 2.996], [4.924, 10.741, 2.74]], "Si": [[8.007, 1.245, 7.711], [4.651, 10.678, 1.146], [7.003, 3.214, 5.693], [0.111, 3.821, 3.879], [10.312, 7.4, 0.919], [4.489, 10.8, 4.293], [5.336, 6.512, 2.797], [8.144, 5.523, 7.202], [10.506, 6.459, 5.626], [6.911, 10.158, 5.963], [4.329, 4.445, 4.682], [6.27, 4.907, 0.327]], "Ta": [[2.289, 8.608, 5.416], [2.453, 8.453, 2.049], [3.317, 4.405, 9.879], [2.477, 3.59, 1.894], [5.939, 9.942, 9.138], [9.161, 4.55, 10.292], [8.387, 10.147, 0.42], [8.859, 1.621, 3.223], [8.366, 8.094, 3.511], [1.393, 0.765, 3.875], [2.76, 6.008, 7.248], [3.021, 1.301, 9.803]]}}, "run_times": ["a learned potential's quench at 7 K/ps in LAMMPS, 4 melts to a run, 4 runs (399 to 403 atoms): 3,568 to 4,491 s each on 4 vCPUs (AMD EPYC).", "a learned potential's quench of 6 small cells in LAMMPS (77 atoms): 197 s on 4 vCPUs (AMD EPYC).", "r²SCAN relaxation, 6 runs (77 to 83 atoms): 35 to 134 s each on 16 vCPUs (AMD EPYC, Intel Xeon).", "r²SCAN single point, 6 runs (77 to 83 atoms): 6 to 22 s each on 16 vCPUs (AMD EPYC, Intel Xeon).", "HSE06 single point, 6 runs (77 to 83 atoms): 12 to 58 s each on 16 vCPUs (AMD EPYC, Intel Xeon)."]}